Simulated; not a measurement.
{"formula": "W4Al11", "space_group": "P-1", "property": "Bader charges", "method": {"name": "r²SCAN, with Bader's analysis of the density", "program": "our DFT code", "known_error": "In our tests on over 100 crystals, our DFT code's and VASP's mean charges of an element differed by 0.01 e in the median, and by about 0.3 e at most, in perchlorates, where our DFT code's match a calculation with all the electrons."}, "notes": ["Sites are numbered by element in the order of the structure's list, and are given only where an element's atoms differ by 0.05 e or more.", "A Bader charge is not an oxidation state: in a salt it's usually smaller, and in an alloy it also counts how the atoms share the space.", "Our own script averages the atoms' charges, and gives any maximum of the density on a bond between two like atoms of a non-metal or metalloid to those atoms.", "Electrons between the atoms, as in an electride, count as an atom's unless the density has a maximum there.", "The values leave out spin–orbit coupling."], "structure": {"cell": {"a": 5.134, "b": 5.292, "c": 9.154, "alpha": 74.23, "beta": 88.44, "gamma": 80.58}, "sites": [["W", "2i", 0.3225, 0.8751, 0.586], ["W", "2i", 0.347, 0.6025, 0.1272], ["Al", "1a", 0, 0, 0], ["Al", "2i", 0.0796, 0.8527, 0.3157], ["Al", "2i", 0.1348, 0.56, 0.871], ["Al", "2i", 0.1481, 0.3183, 0.3755], ["Al", "2i", 0.4086, 0.349, 0.6311], ["Al", "2i", 0.4987, 0.0833, 0.1347]], "relaxed_in": "r²SCAN", "starting_structure": "a guess, made by putting other elements into another crystal's structure, and relaxing or resizing it with learned potentials"}, "values": {"mean_charges_e": {"W": -3.72, "Al": 1.35}, "charges_of_unlike_sites_e": {"W1": -2.96, "W2": -4.47, "Al1": 1.4, "Al2": 1.25, "Al3": 1.43, "Al4": 1.33, "Al5": 1.4, "Al6": 1.34}, "mean_basin_volumes_Å3": {"W": 33.8, "Al": 9.2}}, "ground_state": {"method": "r²SCAN", "program": "our DFT code", "energy_above_hull_meV_per_atom": 64, "magnetic_order": "none"}, "run_times": {"this_property": ["Our DFT code, r²SCAN single point with Bader charges (15 atoms, 440 k-points): 50 s on 16 vCPUs (AMD EPYC)."]}}